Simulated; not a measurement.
{"series": "Competing phases: perovskite SrTiO₃ with 5 M for Ti in 8 formula units, with its cations in a quasi-random order, stress-free", "what_changes": "M", "about": "These values are gathered from the members' own records, and the series may have further members that aren't given here. A pair of members is compared in the methods that have both. The methods disagree on it if two put it in opposite orders, each by more than any stated margin, and it's otherwise too close to tell if one is within that margin. Signs are counted likewise. A percentage is null where the mean size is within the margin. Agreement between methods doesn't show that they're right.", "quantities": [{"quantity": "its energy over the compounds into which it could split, in meV per formula unit", "methods_and_checks": ["DFT in VASP at 0 K, in small ordered cells, from structures that the learned potential PET-MAD proposed. Each functional has its own relaxations, but for HSE06, which is on the r²SCAN+rVV10 structures. For such cells it has no check against measurements. A doped cell is one arrangement in one shape of cell, either of which can decide the sign of a change."], "members": [{"member": "Hf", "note": "As the cell repeats, its remaining Ti atoms form endless sheets of sites under 4 Å apart.", "r²SCAN+rVV10": 61.8, "PBEsol": 62.3, "LDA": 69.9, "HSE06": 62.6}, {"member": "Sn", "note": "As the cell repeats, its remaining Ti atoms form endless sheets of sites under 4 Å apart.", "r²SCAN+rVV10": 30.5, "PBEsol": 35.7, "LDA": 37.1, "HSE06": 35.6}, {"member": "Zr", "note": "As the cell repeats, its remaining Ti atoms form endless sheets of sites under 4 Å apart.", "r²SCAN+rVV10": 73.6, "PBEsol": 68.4, "LDA": 78.1, "HSE06": 70.8}], "agreement": {"margin": 1.5, "all methods": {"on_each_member's_sign": {"agree": 3, "disagree": 0}, "on_each_pair's_order": {"agree": 3, "disagree": 0}}, "PBEsol against r²SCAN+rVV10": {"on_each_member's_sign": {"agree": 3, "disagree": 0}, "on_each_pair's_order": {"agree": 3, "disagree": 0}, "mean_difference": 0.167, "mean_absolute_difference_as_percent_of_the_mean_size": 6.6, "mean_absolute_difference_in_changes_between_members_as_percent_of_their_mean_size": 24.1}, "LDA against r²SCAN+rVV10": {"on_each_member's_sign": {"agree": 3, "disagree": 0}, "on_each_pair's_order": {"agree": 3, "disagree": 0}, "mean_difference": 6.4, "mean_absolute_difference_as_percent_of_the_mean_size": 11.6, "mean_absolute_difference_in_changes_between_members_as_percent_of_their_mean_size": 8.4}, "HSE06 against r²SCAN+rVV10": {"on_each_member's_sign": {"agree": 3, "disagree": 0}, "on_each_pair's_order": {"agree": 3, "disagree": 0}, "mean_difference": 1.03, "mean_absolute_difference_as_percent_of_the_mean_size": 5.2, "mean_absolute_difference_in_changes_between_members_as_percent_of_their_mean_size": 18.3}}}]}